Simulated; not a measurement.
{"what": "One Ar atom of 25 eV hits α-cristobalite SiO₂(101) with 4.9 single silanols per nm², after adding 2.5 HCl per nm², along the normal, as an ion from a plasma would", "aimed_at": "a point 0.1 Å from the highest Si atom", "series": "Other records change one of the energy, the projectile, the angle, the aim and the surface.", "method": "Born–Oppenheimer dynamics on r²SCAN forces from plane-wave PAW DFT in VASP, at a cutoff of 400 eV, with the PAW files O_GW_new, Si_GW, H_GW, Cl_h and Ar_GW, the Γ point, Gaussian smearing of 0.08 eV and no dipole correction. Our script moved the atoms by velocity Verlet, with a varying time step. The slab was relaxed in r²SCAN, to forces of 0.04 eV/Å, and starts at rest, with no thermal or zero-point motion. The Ar arrives as a neutral atom with 25 eV far from the surface, and stands for an ion that has been neutralised on its way in. The atoms at the slab's back are on weak springs, with friction and a mass of at least 16 daltons, so that they take up the shock as a deep solid would. Atoms over 5.1 Å to the side of the first contact have a weaker friction, which takes up what would have spread sideways, unless the projectile has touched them or they're off their sites. Spin-polarised states are tried as atoms come loose. They're also tried every 70 steps while a bond is broken. From 428 fs on, up to 32 more trials come every four steps while a recoil of B, C, N, O, S, Se, Mo or W that has been torn from its bonds has no moment, or has come back with a high spin (when a lower one is tried), and up to 20 of them every ten steps while a bond is broken and there's no spin. A torn recoil counts as loose. If a trial's state is lower, and the atom or group that gains the moment is loose, that gets the difference back as motion, having been pulled back by too high a state. Otherwise the difference is lost. Whatever comes clear of the slab is taken out of the cell, and its energy is corrected for the rest of its way by calculating it and the slab apart. The run ends 60 fs after the last atom had 1 eV or was on its way out, or at a limit of time or steps. It goes on for up to 510 fs after the hardest collision while a halogen, or a projectile heavier than He, is driven in and most of the energy is potential, since it may then rebound. This one first stopped at 428 fs, and was continued in case a displaced atom had been slow only at its turning point. If a bond has changed, an atom other than H is over 2 Å from its place, or the slab has gained or lost an atom, it's then relaxed with its back held, which is a sudden quench.", "surface": "The slab was cut from the bulk crystal, with two sheets of tetrahedra. Its lowest layers are held at the bulk's places, and their cut bonds are capped with H. Its top was annealed with the learned potential PET-MAD-S 1.6, and r²SCAN+rVV10 then chose among several forms. The modified layer is the lowest of 8,147 structures that a search on learned potentials tried, of which r²SCAN+rVV10 in our DFT code relaxed and ranked the best. It needn't be the form that a plasma leaves. The cell is Si₃₂Cl₄O₆₄H₂₀, over 163 Å², and 11.4 Å thick. Here only 40 atoms count as its back, and the rest are free. Before the impact, as judged by distance, 2 of the cell's 4 Cl atoms are already bonded to the host (as 2 SiCl), and these molecules or ions lie loose on it: 2 H₃O and 2 Cl.", "known_errors": "This is one trajectory, and no yield or mean. The first collision changes smoothly with the aim and the energy, but what leaves and what damage stays can change wholly with a shift of a few tenths of an Å, as a real surface's vibrations would bring. The surface is undamaged, where one under a plasma is soon disordered. The electrons stay in their ground state, so an ion's neutralisation energy and any heating of the electrons are left out. Along the part of its path that lies no more than 1 Å outside the slab, Lindhard and Scharff's formula puts the projectile's loss to them at 2.0 eV (8% of its energy), which is only a rough guide for so slow an atom, and ignores the slab's gap, which should lessen it. The usual cells' sizes and frictions were tested with the learned potential NEP89 and a ZBL repulsion, on 780 impacts of Ar at 25 to 75 eV on 13 surfaces, against cells of about 800 to 1,500 atoms, which for the amorphous ones were wider but no deeper. The projectile's fate was the same in 97%, and the energy that it kept differed by a mean 0.4% of the impact's. Where either cell lost an atom off its top, both lost as many in about 70%. The counts of broken bonds differed by 28% of their mean. This sort of impact hasn't been checked against measurements.", "doubts": ["Some of these results are doubtful; see the notes after them."], "depths": "Depths count down from the host's top, which is the highest atom of its own elements in the slab at rest, outside any loose molecule, and are negative above that. Bonds are judged by distance.", "first_atoms_near_the_line_of_flight_in_r²SCAN": [{"atom": "H", "depth_Å": -0.45, "off_the_line_by_Å": 1.16, "bonded_to": "1 O", "its_shortest_bond_Å": 0.99, "Bader_charge_e": 0.69}, {"atom": "O", "depth_Å": 0.1, "off_the_line_by_Å": 0.81, "bonded_to": "1 Si and 1 H", "its_shortest_bond_Å": 0.99, "Bader_charge_e": -1.5}, {"atom": "Si", "depth_Å": 1.54, "off_the_line_by_Å": 0.1, "bonded_to": "4 O", "its_shortest_bond_Å": 1.61, "Bader_charge_e": 3.22}, {"atom": "O", "depth_Å": 1.49, "off_the_line_by_Å": 1.53, "bonded_to": "2 Si", "its_shortest_bond_Å": 1.61, "Bader_charge_e": -1.61}], "outcome_in_r²SCAN": "The Ar is reflected, and keeps 1.80 eV (7.2% of its energy). Nothing else leaves within 536 fs. Once relaxed, atoms of the slab that have moved by over 1 Å: 1 Cl, 1 O and 6 H (the deepest began 0.1 Å beneath the host's top). The furthest move is 2.89 Å. Bonds between its remaining atoms that are broken: none. New ones: none.", "the_trajectory_in_r²SCAN": {"fs": 536, "steps": 400, "the_projectile's_greatest_depth_Å": 0.3, "its_closest_approaches_Å": {"Cl": 2.6, "H": 1.81, "O": 1.73, "Si": 2.01}, "what_came_clear": [{"what": "Ar", "through": "the top", "clear_after_fs": 309, "kinetic_energy_far_away_eV": 1.8, "degrees_from_the_normal": 45, "turned_by_degrees": 135, "cost_of_the_rest_of_its_way_when_taken_out_eV": 0.01}], "greatest_kinetic_energy_of_one_of_the_slab's_atoms_eV": {"Si": {"in_the_trajectory": 1.9, "from_a_head-on_collision_of_two_free_atoms": 24.24}, "O": {"in_the_trajectory": 9.93, "from_a_head-on_collision_of_two_free_atoms": 20.42}, "Cl": {"in_the_trajectory": 0.5, "from_a_head-on_collision_of_two_free_atoms": 24.91}, "H": {"in_the_trajectory": 0.78, "from_a_head-on_collision_of_two_free_atoms": 2.4}}, "where_the_energy_is_at_the_end_eV": {"the_motion_of_all_that_left": 1.8, "the_motion_of_all_that_stayed": 2.54, "potential_energy": 3.28, "taken_up_by_friction": 18.3, "lost_by_the_total's_error": -0.92}, "some_steps": {"columns": ["fs", "the projectile's depth, Å", "its kinetic energy, eV", "its nearest atom, Å", "the slab's kinetic energy, eV", "the potential energy, eV"], "rows": [[1.2, -3.85, 25.01, "H 3.59", 0.0, -0.01], [7.1, -3.2, 24.97, "H 2.98", 0.0, 0.02], [13.0, -2.55, 24.73, "H 2.40", 0.0, 0.25], [19.0, -1.91, 23.25, "H 1.93", 0.07, 1.63], [26.3, -1.19, 15.52, "O 1.73", 2.68, 6.77], [27.6, -1.08, 13.91, "O 1.73", 3.99, 7.08], [34.6, -0.6, 9.85, "O 2.13", 11.01, 4.07], [44.6, -0.07, 6.2, "O 1.97", 10.4, 8.38], [97.8, 0.02, 2.65, "Cl 3.10", 7.65, 13.65], [158.0, -0.89, 1.84, "O 3.11", 8.59, 9.96], [242.2, -2.59, 1.77, "H 2.79", 6.52, 7.89], [305.1, -3.88, 1.81, "O 3.65", 6.04, 5.21], [346.0, null, null, null, 4.66, 4.93], [508.0, null, null, null, 2.73, 3.46]]}}, "the_hardest_collision": {"about": "The step with the greatest force on the projectile, before anything had left. Its potential energy counts from the slab at rest and the projectile far away, and is a single point in each method on r²SCAN's structures.", "fs": 27.6, "depth_Å": -1.08, "nearest_atom": "O", "distance_Å": 1.73, "r²SCAN_force_eV_per_Å": 20.8, "the_projectile's_kinetic_energy_eV": 13.91, "potential_energy_eV": {"r²SCAN": 7.08, "r²SCAN+rVV10": 6.96, "PBEsol": 6.7, "RPBE": 7.48, "HSE06": 7.07}, "the_methods'_spread": "0.78 eV, which is 3% of the impact's energy"}, "afterwards": {"about": "The slab was relaxed in r²SCAN to forces of 0.07 eV/Å, which can leave a few tenths of an eV of strain. The lasting energy is that of this slab, and of each atom or group that was taken out, relaxed and at rest, over the untouched slab's and the free projectile's. The other methods' are single points on r²SCAN's structures.", "lasting_energy_eV (negative is downhill)": {"r²SCAN": 0.61, "r²SCAN+rVV10": 0.68, "PBEsol": 0.72, "RPBE": 0.33}, "methods_on_its_sign": "they agree", "starting_places_with_no_like_atom_within_1_Å": "1 Cl, 1 O and 6 H", "the_furthest_moves_of_over_1_Å": ["H from 0.62 -5.56 1.21 to 2.56 -5.07 3.29", "H from 1.82 -5.77 2.44 to 1.41 -4.23 4.10", "O from 0.86 -5.35 2.14 to 1.72 -4.42 3.19", "H from -4.15 1.42 -0.02 to -3.82 2.80 0.69", "H from 0.99 -4.32 2.10 to 2.10 -3.44 2.75", "Cl from 1.30 -2.55 1.51 to 2.66 -2.08 2.01", "H from -2.76 -0.98 -0.14 to -4.09 -0.28 -0.31", "H from 0.11 -1.15 0.45 to -1.17 -1.03 0.16"]}, "starting_structure": {"about": "36 atoms at and beneath the first contact, relaxed in r²SCAN. All places are in Cartesian Å, with x and y from the aim, and z from the host's top. The line of flight crosses x = y = 0 at z = -1.54.", "cell": [[-2.052, 12.692, 0.0], [-12.857, 0.0, 0.0], [0.0, 0.0, 25.4]], "r²SCAN_gap_on_these_k-points_eV": 5.57, "atoms": ["H 0.99 -4.32 2.10", "Cl 1.30 -2.55 1.51", "H 2.82 -3.38 0.51", "H 0.11 -1.15 0.45", "H 0.18 -3.74 -0.01", "H -4.15 1.42 -0.02", "Cl 1.35 5.12 -0.06", "O -3.97 2.37 -0.08", "O 3.50 -3.83 -0.08", "O -0.52 -0.62 -0.10", "H -2.76 -0.98 -0.14", "O -0.15 -4.61 -0.35", "O -3.66 -1.02 -0.51", "O 1.23 0.91 -1.49", "O -2.47 3.99 -1.51", "Si -0.09 -0.03 -1.54", "Si -3.78 3.03 -1.54", "Si 3.70 -3.16 -1.56", "O 2.39 -2.29 -1.94", "Si -3.82 -1.70 -1.98", "O -1.37 0.85 -2.00", "Si 1.43 4.55 -2.01", "O -2.97 -3.08 -2.09", "O 2.36 3.23 -2.11", "O 3.67 1.01 -2.49", "O -0.04 4.16 -2.52", "Si 2.19 1.67 -2.53", "O 0.13 -1.20 -2.66", "O -3.66 1.90 -2.71", "O 0.43 -3.83 -2.88", "Si 1.16 -2.39 -3.01", "Si -2.57 0.77 -3.09", "O -3.27 -0.69 -3.12", "O 1.59 1.52 -4.03", "O 1.72 -2.19 -4.51", "O -1.98 1.06 -4.56"]}, "notes_on_the_results": {"doubts": ["The total energy rose by up to 0.93 eV (4% of the impact's energy).", "The run reached its limit of steps at 536 fs, while an atom was still fast or loose or might rebound, so more might yet have happened."]}, "run_times": ["r²SCAN relaxation in VASP (120 atoms): 1,987 s on 32 vCPUs (AMD EPYC).", "single points of a free atom or molecule in VASP, in several spin states (r²SCAN) (1 atoms): 32 s on 16 vCPUs (AMD EPYC).", "a leg of a r²SCAN trajectory in VASP, 3 runs (121 atoms): 3,472 to 7,229 s each on 32 vCPUs (AMD EPYC, Intel Xeon).", "r²SCAN relaxation in VASP, after an impact, 4 runs (120 atoms): 328 to 3,345 s each on 32 vCPUs (AMD EPYC, Intel Xeon).", "single points in VASP (r²SCAN, r²SCAN+rVV10, PBEsol, RPBE), 3 runs (120 to 121 atoms): 246 to 279 s each on 32 vCPUs (AMD EPYC, Intel Xeon).", "single points of a free atom or molecule in VASP, in several spin states (r²SCAN, r²SCAN+rVV10, PBEsol, RPBE) (1 atoms): 54 s on 16 vCPUs (AMD EPYC).", "r²SCAN single point in VASP, with Bader's charges by critic2 (120 atoms): 236 s on 32 vCPUs (AMD EPYC).", "single points in VASP (r²SCAN, HSE06), 2 runs (120 to 121 atoms): 565 to 662 s each on 32 vCPUs (AMD EPYC).", "single points of a free atom or molecule in VASP, in several spin states (r²SCAN, HSE06) (1 atoms): 52 s on 16 vCPUs (AMD EPYC)."]}